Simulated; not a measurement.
{"material": "amorphous Si₄₄Al₃₄Mg₂₂ oxide", "family": "silicate, aluminate and oxynitride glasses", "design": {"Al": 34, "Mg": 22, "Sr": 0, "La": 0, "Y": 0, "Sc": 0, "Ta": 0, "Ti": 0, "nitrogen": 0}, "nominal_atomic_percent": {"Si": 16.86, "Al": 13.03, "Mg": 8.43, "O": 61.69}, "method": "One small cell of this glass, which a learned potential quenched from the melt. r²SCAN in the DFT code relaxed the atoms without spin, in a cell whose volume the potential had set, and HSE06 was run on the result. A gap lies between a cell's highest filled and lowest empty levels at Γ, so tail and defect states count. The formation energy is from the elements' crystals and O₂ and N₂ molecules, with no correction. The quench is many orders of magnitude faster than any real melt's, and the glass has no hydrogen or pores, so a deposited film may be denser or lighter. This composition may crystallise or unmix when it is really melted.", "check_against_measurements": "None of these values has been checked against measurements.", "atoms_in_the_cell": {"Al": 10, "Mg": 6, "O": 47, "Si": 13}, "shows_crystalline_order": false, "formation_energy_ev_per_atom": -2.982, "r2scan_gap_ev": 4.404, "hse06_gap_ev": 5.507, "relaxation": {"converged": true, "steps": 5, "energy_change_ev": -0.055, "largest_force_left_ev_per_angstrom": 0.042}, "structure_from_the_learned_potential": {"cubic_cell_side_angstrom": 9.96, "positions_angstrom": {"Al": [[1.958, 1.95, 7.008], [6.679, 3.499, 8.913], [1.874, 5.786, 5.612], [3.499, 9.317, 8.42], [4.731, 8.478, 1.233], [9.598, 8.621, 1.372], [4.998, 5.345, 0.867], [9.067, 2.071, 5.183], [2.52, 3.621, 0.828], [8.425, 3.856, 2.605]], "Mg": [[2.211, 7.222, 0.902], [8.926, 5.482, 6.289], [6.786, 6.392, 8.19], [1.984, 5.061, 8.586], [3.901, 3.758, 6.339], [7.395, 1.379, 1.553]], "O": [[8.835, 2.862, 1.193], [6.992, 2.835, 2.964], [0.083, 5.974, 4.657], [5.385, 7.508, 7.671], [1.941, 1.879, 3.63], [3.5, 5.812, 6.469], [9.61, 1.315, 9.145], [8.254, 7.638, 0.899], [4.949, 4.372, 2.31], [0.868, 9.338, 0.41], [3.625, 2.259, 0.664], [9.679, 3.219, 3.782], [3.356, 1.773, 5.867], [3.099, 8.38, 7.015], [7.846, 5.512, 2.502], [8.043, 3.383, 5.734], [4.628, 7.608, 5.0], [1.019, 3.58, 9.763], [0.669, 7.495, 2.324], [2.101, 7.306, 4.518], [5.465, 3.895, 4.887], [3.604, 7.842, 2.464], [8.074, 0.688, 4.651], [0.907, 6.092, 7.062], [1.744, 4.12, 2.298], [6.958, 5.552, 6.354], [0.457, 1.827, 6.182], [3.57, 8.354, 9.904], [8.744, 9.933, 2.253], [7.327, 8.1, 3.336], [2.497, 3.476, 7.625], [9.656, 8.606, 4.427], [5.408, 0.156, 1.258], [6.258, 2.212, 0.079], [1.012, 6.654, 9.461], [8.645, 6.633, 7.952], [8.424, 3.597, 8.696], [6.137, 5.036, 9.546], [3.295, 5.203, 0.309], [2.03, 0.567, 8.24], [4.58, 1.937, 3.519], [4.642, 0.628, 8.709], [3.232, 9.707, 4.173], [5.789, 6.979, 1.423], [5.836, 3.363, 7.339], [2.099, 4.209, 4.893], [0.136, 8.761, 7.973]], "Si": [[3.299, 1.333, 4.321], [9.514, 2.885, 9.658], [4.24, 7.303, 6.597], [0.171, 7.128, 8.191], [6.619, 4.025, 6.066], [5.47, 3.282, 3.344], [3.479, 8.147, 4.029], [4.856, 1.329, 0.169], [7.35, 6.995, 2.069], [8.358, 9.35, 3.762], [0.63, 0.041, 8.917], [1.381, 3.405, 3.667], [0.52, 7.326, 3.924]]}}, "structure_relaxed_by_dft": {"cubic_cell_side_angstrom": 9.96, "positions_angstrom": {"Al": [[1.965, 1.955, 7.026], [6.684, 3.49, 8.913], [1.88, 5.789, 5.614], [3.501, 9.325, 8.406], [4.725, 8.486, 1.221], [9.598, 8.617, 1.35], [4.998, 5.334, 0.863], [9.063, 2.069, 5.206], [2.52, 3.607, 0.832], [8.42, 3.848, 2.596]], "Mg": [[2.212, 7.224, 0.89], [8.905, 5.534, 6.273], [6.779, 6.405, 8.189], [1.971, 5.051, 8.582], [3.914, 3.745, 6.366], [7.384, 1.372, 1.56]], "O": [[8.824, 2.845, 1.19], [6.986, 2.83, 2.963], [0.089, 5.991, 4.655], [5.359, 7.504, 7.699], [1.936, 1.884, 3.627], [3.5, 5.822, 6.471], [9.602, 1.292, 9.152], [8.246, 7.635, 0.891], [4.954, 4.374, 2.314], [0.878, 9.318, 0.399], [3.628, 2.256, 0.658], [9.673, 3.212, 3.779], [3.352, 1.779, 5.866], [3.091, 8.391, 7.002], [7.853, 5.51, 2.494], [8.051, 3.396, 5.742], [4.637, 7.625, 5.013], [1.015, 3.559, 9.759], [0.666, 7.491, 2.313], [2.106, 7.313, 4.509], [5.472, 3.902, 4.896], [3.61, 7.841, 2.46], [8.077, 0.685, 4.652], [0.898, 6.085, 7.055], [1.729, 4.117, 2.293], [6.946, 5.568, 6.353], [0.451, 1.835, 6.215], [3.572, 8.344, 9.888], [8.742, 9.924, 2.246], [7.354, 8.087, 3.351], [2.523, 3.47, 7.649], [9.674, 8.624, 4.425], [5.41, 0.157, 1.257], [6.258, 2.207, 0.086], [1.009, 6.642, 9.46], [8.641, 6.624, 7.963], [8.428, 3.575, 8.69], [6.14, 5.029, 9.543], [3.291, 5.198, 0.313], [2.032, 0.571, 8.262], [4.567, 1.96, 3.511], [4.645, 0.623, 8.706], [3.241, 9.716, 4.157], [5.791, 6.984, 1.416], [5.838, 3.383, 7.339], [2.086, 4.205, 4.893], [0.14, 8.749, 7.971]], "Si": [[3.295, 1.344, 4.317], [9.511, 2.869, 9.657], [4.241, 7.31, 6.609], [0.166, 7.122, 8.186], [6.623, 4.041, 6.075], [5.473, 3.294, 3.359], [3.49, 8.156, 4.034], [4.857, 1.33, 0.159], [7.352, 6.994, 2.07], [8.372, 9.356, 3.759], [0.634, 0.027, 8.91], [1.374, 3.406, 3.666], [0.531, 7.338, 3.912]]}}, "run_times": ["a learned potential's quench at 7 K/ps in LAMMPS, 4 melts to a run, 4 runs (397 to 402 atoms): 4,664 to 4,735 s each on 4 vCPUs (AMD EPYC).", "a learned potential's quench of 6 small cells in LAMMPS (78 atoms): 247 s on 4 vCPUs (AMD EPYC).", "r²SCAN relaxation, 6 runs (76 to 81 atoms): 17 to 38 s each on 16 vCPUs (AMD EPYC).", "r²SCAN single point, 6 runs (76 to 81 atoms): 9 to 11 s each on 16 vCPUs (AMD EPYC).", "HSE06 single point, 6 runs (76 to 81 atoms): 19 to 29 s each on 16 vCPUs (AMD EPYC, Intel Xeon)."]}